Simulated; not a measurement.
{"material": "Cmcm BaPdS₂(110) on I-42d CuGaSe₂(101)", "family": "junctions of semiconductors and insulators", "design": {"substrate": "CuGaSe2", "film": "BaPdS2", "fit": 1}, "method": "One abrupt interface between two stoichiometric slabs in vacuum, at 0 K, with the film strained to the substrate. Indices are on the axes of each space group's standard setting. Each crystal was relaxed beforehand in r²SCAN+rVV10 in VASP. The learned potential PET-MAD ranked its faces and endings, and with D3 chose the arrangement, and but for magnetic metals and some other magnets set the film's thinning and inner displacements and each slab's far face, which DFT holds as they are. r²SCAN+rVV10 in our DFT code (PAW, 480 eV, dipole correction) relaxed up to 6 Å on each side of the interface, and the same atoms of each slab alone, for up to three pairs of endings. The values are those of the pair with the highest work of separation less the cost of its two cuts, which is the potential's less what the bare slabs gain in DFT. Band edges are those of the unstrained bulk crystals in HSE06, plus any spin–orbit shift from r²SCAN in VASP, lined up by the atoms' potentials in each slab's middle, and followed to the interface along any field there.", "check_against_measurements": {"summary": "The valence offsets were compared with published measurements on 103 pairs, whatever face was measured, and the conduction offsets on 40, many of them derived from measured gaps. They were 0.91 and 0.93 eV off (root mean square). Half of the valence offsets were within 0.38 eV, but 19 missed by over 1 eV, and the worst by 3.9 eV. Sorted afterwards, those with a face that is said to be made neutral by a partly filled plane, or with a warning of a field, did no better than predicting no change, and those with a gap of over 6 eV were about 1.2 eV off. The work and the dipole are unchecked. About a fifth of the library was added after this comparison: most of its magnets, ordered alloys and semimetals, every crystal of over 24 atoms, and those with Pr, Nd or a noble gas.", "properties": {"valence offset": {"bar": "missed, with a mean error in a change of 0.92 eV, against a bar of 0.35 and 1.76 for predicting no change", "least_change_taken_as_resolved": "0.95 eV"}, "conduction offset": {"bar": "missed, with a mean error in a change of 0.70 eV, against a bar of 0.35 and 1.42 for predicting no change", "least_change_taken_as_resolved": "0.95 eV"}}}, "known_limit": "Our DFT code often warns that a k-mesh, which is shifted off Γ, lacks the crystal's symmetry. For 107 bulk crystals with that warning, the HSE06 gaps were within 0.1 eV of VASP's. Its effect on the slabs is untested.", "warnings": ["Nothing tests how far the two crystals would react in time, or whether this interface could be grown. Other faces, endings or oxygen contents can give very different values."], "substrate": {"formula": "CuGaSe2", "space_group": "I-42d", "lattice_lengths_A": [5.594, 5.594, 11.04], "face": "(101)", "cells_in_the_ending": 1, "outer_planes_before_relaxing": "Cu, Se at 0.6 Å, Cu at 1.2 Å, Se at 1.9 Å", "on_the_relaxed_bare_face": "each element's outermost atom lies at a depth of 0.0 Å for Se, 0.6 Å for Cu and 2.1 Å for Ga", "hse06_gap_eV": 1.36, "r2scan_rvv10_gap_without_spin_orbit_coupling_eV": 0.59, "spin_orbit_coupling_included": true, "bare_ionisation_energy_eV": 5.54, "bare_electron_affinity_eV": 4.18}, "film": {"formula": "BaPdS2", "space_group": "Cmcm", "lattice_lengths_A": [6.777, 10.667, 5.605], "face": "(110)", "cells_in_the_ending": 1, "outer_planes_before_relaxing": "BaS, S at 1.2 Å, Pd₂ at 2.0 Å, S at 2.8 Å", "on_the_relaxed_bare_face": "each element's outermost atom lies at a depth of 0.0 Å for S, 0.2 Å for Ba and 1.9 Å for Pd", "note": "The lattice lengths are the unstrained crystal's, and the bare levels the strained film's.", "hse06_gap_eV": 1.2, "r2scan_rvv10_gap_without_spin_orbit_coupling_eV": 0.33, "spin_orbit_coupling_included": true, "bare_ionisation_energy_eV": 4.09, "bare_electron_affinity_eV": 2.89}, "fit": "2 cells of BaPdS₂(110) on 2 of CuGaSe₂(101), with [001] along [010], in 69.2 Å² and 144 atoms; the film is strained by −0.2% and −2.1% in the plane and +0.9% along its normal", "values": {"valence_offset_eV": 0.15, "conduction_offset_eV": -0.01, "work_of_separation_J_per_m2": 0.57, "shortest_distance_across_A": 2.2, "interface_dipole_eV": -1.3, "alignment": "between types I and II, as the two conduction edges are nearly level"}, "standard_errors": {}, "definitions": {"valence_offset_eV": "The film's valence edge less the substrate's.", "conduction_offset_eV": "The film's conduction edge less the substrate's.", "work_of_separation_J_per_m2": "The energy to part the interface into two relaxed slabs, with the film still strained.", "shortest_distance_across_A": "The shortest distance between an atom of the substrate and one of the film.", "interface_dipole_eV": "How far joining raises the film's levels against the substrate's, from where a common vacuum level puts them."}, "search": ["the learned potential PET-MAD, with D3's dispersion, relaxed 32 placings of 2 pairs of endings, and has a work of separation of 0.57 J/m² for this one", "CuGaSe₂ ends, before relaxing and in one cell of its face, in Cu, Se at 0.6 Å, Cu at 1.2 Å, Se at 1.9 Å", "BaPdS₂ ends, before relaxing and in one cell of its face, in BaS, S at 1.2 Å, Pd₂ at 2.0 Å, S at 2.8 Å"], "other_endings": ["in the same DFT with CuGaSe₂ ending in Se, Ga at 0.6 Å, Se at 1.3 Å, Ga at 1.9 Å, which ranks 0.11 J/m² behind: valence offset +0.20 eV, conduction offset +0.04 eV, dipole −1.35 eV and work of separation 0.46 J/m², with a bare ionisation energy of 5.65 eV for CuGaSe₂ and S–Ga nearest across (its joined cell's furthest atom, of Ga, moved 0.71 Å)"], "bonding": "shortest distance across 2.20 Å (S–Cu, the film's atom first); contacts within 1.17 times their covalent radii and 0.7 Å of both atoms' shortest: S–Cu 4.3 per nm² at 2.20–2.36 Å, Ba–Se 2.9 per nm² at 3.26–3.32 Å, Ba–Cu 1.4 per nm² at 3.51 Å", "structure": {"cell_A": [[5.594, 0.0, 0.0], [0.0, 12.377, 0.0], [0.0, 0.0, 60.48]], "symbols": "Se Ga Se Ga Se Cu Se Cu Se Ga Se Ga Se Cu Se Cu Se Ga Se Ga Se Cu Se Cu Se Ga Se Ga Se Cu Se Cu Se Ga Se Ga Se Cu Se Cu Se Ga Se Ga Se Cu Se Cu Se Ga Se Ga Se Cu Se Cu Se Ga Se Ga Se Cu Se Cu Se Ga Se Ga Se Cu Se Cu Se Ga Se Ga Se Cu Se Cu Ba S S Pd Pd S S Ba Ba S S Pd Pd S S Ba Ba S S Pd Pd S S Ba Ba S S Pd Pd S S Ba Ba S S Pd Pd S S Ba Ba S S Pd Pd S S Ba Ba S S Pd Pd S S Ba Ba S S Pd Pd S S Ba", "substrate_atoms": 80, "positions_from_the_learned_potential_A": [[4.21, 5.31, 6.74], [2.4, 0.84, 7.93], [1.31, 2.91, 7.75], [2.79, 4.66, 8.52], [4.28, 0.42, 9.3], [0.11, 2.34, 9.74], [4.2, 4.11, 10.44], [5.56, 5.98, 11.06], [1.39, 1.67, 11.67], [2.8, 3.53, 12.32], [1.38, 5.39, 12.94], [5.59, 1.06, 13.56], [4.2, 2.94, 14.21], [5.59, 4.79, 14.81], [1.42, 0.47, 15.43], [2.8, 2.33, 16.06], [1.4, 4.18, 16.66], [2.8, 6.06, 17.31], [4.17, 1.73, 17.93], [5.59, 3.59, 18.55], [4.2, 5.47, 19.2], [2.8, 1.13, 19.8], [1.42, 2.99, 20.42], [2.8, 4.86, 21.05], [4.2, 0.52, 21.65], [5.59, 2.4, 22.3], [4.17, 4.26, 22.92], [5.59, 6.12, 23.54], [1.4, 1.81, 24.19], [2.8, 3.66, 24.79], [1.42, 5.52, 25.41], [0.03, 1.18, 26.11], [4.2, 3.05, 26.66], [0.05, 4.86, 27.32], [1.52, 0.67, 27.95], [2.99, 2.53, 28.7], [1.42, 4.34, 29.3], [5.34, 0.19, 29.36], [4.4, 1.94, 30.53], [0.23, 3.7, 31.46], [1.41, 11.49, 6.74], [5.2, 7.03, 7.93], [4.11, 9.1, 7.75], [5.58, 10.85, 8.52], [1.48, 6.61, 9.3], [2.91, 8.52, 9.74], [1.4, 10.29, 10.44], [2.76, 12.17, 11.06], [4.19, 7.85, 11.67], [5.59, 9.72, 12.32], [4.17, 11.58, 12.94], [2.8, 7.25, 13.56], [1.4, 9.13, 14.21], [2.8, 10.98, 14.81], [4.22, 6.65, 15.43], [5.59, 8.52, 16.06], [4.2, 10.37, 16.66], [5.59, 12.24, 17.31], [1.38, 7.92, 17.93], [2.8, 9.78, 18.55], [1.4, 11.65, 19.2], [5.59, 7.32, 19.8], [4.22, 9.18, 20.42], [5.59, 11.05, 21.05], [1.4, 6.71, 21.65], [2.8, 8.58, 22.3], [1.38, 10.45, 22.92], [2.8, 12.31, 23.54], [4.2, 7.99, 24.19], [5.59, 9.85, 24.79], [4.22, 11.71, 25.41], [2.75, 7.4, 25.99], [1.4, 9.27, 26.6], [2.78, 11.14, 27.26], [4.17, 6.76, 27.79], [5.54, 8.63, 28.41], [4.18, 10.53, 29.14], [2.35, 6.53, 29.22], [0.91, 7.94, 30.42], [2.7, 9.41, 30.53], [5.36, 2.22, 53.55], [5.36, 11.46, 53.74], [2.56, 9.56, 52.7], [3.95, 11.32, 51.85], [1.17, 11.32, 51.85], [5.36, 0.64, 50.97], [2.56, 11.24, 49.91], [2.56, 1.99, 49.78], [5.36, 11.69, 48.08], [5.36, 2.42, 47.96], [2.56, 0.65, 46.86], [3.96, 2.4, 46.05], [1.16, 2.4, 46.05], [5.36, 10.35, 45.25], [2.56, 2.38, 44.15], [2.56, 11.68, 44.02], [5.36, 2.87, 42.31], [5.36, 12.17, 42.19], [2.56, 10.4, 41.09], [3.96, 12.15, 40.28], [1.16, 12.15, 40.28], [5.36, 1.53, 39.48], [2.56, 12.13, 38.38], [2.56, 2.87, 38.25], [5.31, 0.24, 36.53], [5.52, 9.56, 36.51], [2.43, 1.55, 35.34], [3.77, 3.26, 34.42], [0.97, 3.25, 34.49], [5.48, 11.2, 33.67], [2.26, 3.09, 32.58], [2.66, 0.01, 32.63], [5.36, 8.41, 53.55], [5.36, 5.27, 53.74], [2.56, 3.38, 52.7], [3.95, 5.13, 51.85], [1.17, 5.13, 51.85], [5.36, 6.83, 50.97], [2.56, 5.05, 49.91], [2.56, 8.17, 49.78], [5.36, 5.5, 48.08], [5.36, 8.61, 47.96], [2.56, 6.84, 46.86], [3.96, 8.59, 46.05], [1.16, 8.59, 46.05], [5.36, 4.16, 45.25], [2.56, 8.57, 44.15], [2.56, 5.49, 44.02], [5.36, 9.06, 42.31], [5.36, 5.98, 42.19], [2.56, 4.21, 41.09], [3.96, 5.96, 40.28], [1.16, 5.96, 40.28], [5.36, 7.72, 39.48], [2.56, 5.94, 38.38], [2.56, 9.05, 38.25], [5.39, 6.43, 36.54], [5.14, 3.39, 36.41], [2.66, 7.71, 35.38], [4.12, 9.48, 34.58], [1.29, 9.47, 34.54], [5.22, 4.87, 33.37], [2.78, 9.31, 32.74], [2.51, 6.2, 32.69]], "relaxed_positions_A": [[4.21, 5.31, 6.74], [2.4, 0.84, 7.93], [1.31, 2.91, 7.75], [2.79, 4.66, 8.52], [4.28, 0.42, 9.3], [0.11, 2.34, 9.74], [4.2, 4.11, 10.44], [5.56, 5.98, 11.06], [1.39, 1.67, 11.67], [2.8, 3.53, 12.32], [1.38, 5.39, 12.94], [5.59, 1.06, 13.56], [4.2, 2.94, 14.21], [5.59, 4.79, 14.81], [1.42, 0.47, 15.43], [2.8, 2.33, 16.06], [1.4, 4.18, 16.66], [2.8, 6.06, 17.31], [4.17, 1.73, 17.93], [5.59, 3.59, 18.55], [4.2, 5.47, 19.2], [2.8, 1.13, 19.8], [1.42, 2.99, 20.42], [2.8, 4.86, 21.05], [4.2, 0.52, 21.65], [5.59, 2.4, 22.3], [4.17, 4.26, 22.92], [5.59, 6.12, 23.54], [1.4, 1.81, 24.19], [2.8, 3.66, 24.79], [1.42, 5.52, 25.41], [0.02, 1.2, 26.09], [4.19, 3.06, 26.66], [0.06, 4.86, 27.33], [1.52, 0.68, 27.92], [2.99, 2.53, 28.72], [1.38, 4.3, 29.31], [5.35, 0.16, 29.32], [4.41, 1.88, 30.53], [0.16, 3.62, 31.61], [1.41, 11.49, 6.74], [5.2, 7.03, 7.93], [4.11, 9.1, 7.75], [5.58, 10.85, 8.52], [1.48, 6.61, 9.3], [2.91, 8.52, 9.74], [1.4, 10.29, 10.44], [2.76, 12.17, 11.06], [4.19, 7.85, 11.67], [5.59, 9.72, 12.32], [4.17, 11.58, 12.94], [2.8, 7.25, 13.56], [1.4, 9.13, 14.21], [2.8, 10.98, 14.81], [4.22, 6.65, 15.43], [5.59, 8.52, 16.06], [4.2, 10.37, 16.66], [5.59, 12.24, 17.31], [1.38, 7.92, 17.93], [2.8, 9.78, 18.55], [1.4, 11.65, 19.2], [5.59, 7.32, 19.8], [4.22, 9.18, 20.42], [5.59, 11.05, 21.05], [1.4, 6.71, 21.65], [2.8, 8.58, 22.3], [1.38, 10.45, 22.92], [2.8, 12.31, 23.54], [4.2, 7.99, 24.19], [5.59, 9.85, 24.79], [4.22, 11.71, 25.41], [2.77, 7.38, 26.0], [1.41, 9.25, 26.59], [2.78, 11.13, 27.25], [4.17, 6.74, 27.81], [5.55, 8.63, 28.41], [4.17, 10.51, 29.13], [2.34, 6.47, 29.2], [0.94, 7.94, 30.41], [2.72, 9.42, 30.56], [5.37, 2.2, 53.56], [5.37, 11.44, 53.76], [2.57, 9.54, 52.72], [3.97, 11.3, 51.87], [1.18, 11.29, 51.87], [5.37, 0.62, 50.99], [2.57, 11.22, 49.92], [2.58, 1.96, 49.79], [5.37, 11.67, 48.1], [5.37, 2.4, 47.98], [2.57, 0.63, 46.87], [3.97, 2.38, 46.07], [1.17, 2.38, 46.07], [5.37, 10.33, 45.27], [2.57, 2.36, 44.16], [2.57, 11.66, 44.04], [5.37, 2.85, 42.33], [5.37, 12.15, 42.21], [2.57, 10.38, 41.1], [3.97, 12.13, 40.3], [1.17, 12.13, 40.3], [5.37, 1.51, 39.5], [2.57, 12.11, 38.39], [2.57, 2.84, 38.27], [5.32, 0.21, 36.54], [5.54, 9.53, 36.5], [2.43, 1.58, 35.35], [3.76, 3.28, 34.44], [0.96, 3.24, 34.47], [5.48, 11.2, 33.68], [2.26, 3.13, 32.57], [2.64, 0.05, 32.66], [5.37, 8.39, 53.56], [5.37, 5.25, 53.76], [2.57, 3.36, 52.72], [3.97, 5.11, 51.87], [1.18, 5.11, 51.87], [5.37, 6.81, 50.99], [2.57, 5.03, 49.92], [2.58, 8.15, 49.79], [5.37, 5.48, 48.1], [5.37, 8.59, 47.98], [2.57, 6.82, 46.87], [3.97, 8.57, 46.07], [1.17, 8.57, 46.07], [5.37, 4.14, 45.27], [2.57, 8.55, 44.16], [2.57, 5.47, 44.04], [5.37, 9.04, 42.33], [5.37, 5.96, 42.21], [2.57, 4.19, 41.1], [3.97, 5.94, 40.3], [1.17, 5.94, 40.3], [5.37, 7.7, 39.5], [2.57, 5.92, 38.39], [2.57, 9.03, 38.27], [5.41, 6.41, 36.54], [5.13, 3.36, 36.39], [2.67, 7.72, 35.39], [4.12, 9.5, 34.6], [1.3, 9.47, 34.54], [5.22, 4.9, 33.4], [2.8, 9.35, 32.76], [2.49, 6.22, 32.7]], "largest_force_eV_per_A": 0.018}, "run_times": ["structure search with the learned potential PET-MAD and D3 (144 atoms): 260 s on 16 vCPUs (Intel Xeon).", "r²SCAN+rVV10 potentials and edges of a bulk crystal in our DFT code, 2 runs (8 atoms): 7 to 9 s each on 16 vCPUs (AMD EPYC, Intel Xeon).", "HSE06 band edges of a bulk crystal in our DFT code, 2 runs (8 atoms): 12 to 14 s each on 16 vCPUs (AMD EPYC).", "r²SCAN+rVV10 relaxation of a slab in our DFT code, 5 runs (64 to 144 atoms): 76 to 588 s each on 16 vCPUs (AMD EPYC).", "r²SCAN+rVV10 single point of a slab in our DFT code, 5 runs (64 to 144 atoms): 32 to 209 s each on 16 vCPUs (AMD EPYC)."]}